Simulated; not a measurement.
{"property": "local vibrational modes of a defect", "host": "Hf₀.₅Zr₀.₅O₂ in hafnia's polar orthorhombic form, with Hf and Zr in alternate (001) planes", "formula": "HfZrO4", "defect": "Y on a site of Hf paired with an interstitial H", "symbol": "Y_Hf–H_i", "charge": "-2", "space_group_of_the_host": "Pc", "series": ["Local modes of an interstitial H paired with another defect, in Hf₀.₅Zr₀.₅O₂ in hafnia's polar orthorhombic form, with Hf and Zr in alternate (001) planes", "Local modes of Y_Hf–H_i in Hf₀.₅Zr₀.₅O₂ in hafnia's polar orthorhombic form, with Hf and Zr in alternate (001) planes, by charge", "Local modes of Y_Hf–H_i(-2) across hosts"], "method": "Every value is calculated by DFT, and not measured, in the plane-wave PAW program VASP 6.6.1, and is in the meta-GGA r²SCAN unless it's under another method's name. The cell has 96 sites, on the lattice of r²SCAN in our DFT code, with one mean-value k-point, a cutoff of 500 eV and the PAW files H_GW, Hf_sv_GW, O_GW_new, Y_sv and Zr_sv_GW. Its charge has a uniform background, and its forces no correction for that. Each run began with a rough one in PBEsol, from neutral atoms, whose mismatch in charge can set off a BRMIX warning there. The form and spin that it starts from were the lowest at this charge in HSE06, in a search of many sites, shapes and spins in our DFT code, on an earlier build, in which this charge is stable for some Fermi levels. That leaves out states whose carrier spreads into the host's bands. Such a search misses a lower form in about 4% of cases. r²SCAN relaxed that start, and moved the light atom (H#1) by ±0.02 Å along three axes. The other force constants began as the perfect supercell's in r²SCAN, with guessed springs for new bonds. Those that a local mode needs were then calculated, by further moves along it, until at least 95% of it lay along calculated moves. That analysis is by our own code. To compare methods, the screened hybrid HSE06 and the GGAs PBEsol and RPBE were each set to relax the defect in that cell, and to move it there along the highest of those modes, up to three (only the highest of a degenerate set), allowing for a small change in their shape. All keep that one lattice. Each method's own would change its values. There is no dispersion term, spin–orbit coupling, temperature or zero-point expansion of the lattice.", "lab_check": "For modes of H, r²SCAN passed a check against 43 measured lines, mostly stretches, in Si, Ge, III–V and II–VI compounds and oxides. Taking the anharmonic fundamental where one is given, it was 3.3% off on average and 12% at worst, and its changes between defects in one host were 15% off, with the right sign in all 61 that were over 3%. Ten of those stretches have only a harmonic value, which was 5% too high on average. With the same anharmonic shifts, HSE06 was about 4% off (mostly too high), PBEsol 6% (mostly too low) and RPBE 3%. Over both H and heavier atoms, 45 isotope shifts were 4.6% off. Most of the measured lines were read in abstracts, reviews and tables, and no mode in a gap of the host's bands was among them.", "known_error": "In 95 defects in oxides, nitrides and other crystals with wide gaps, a cell of about twice this size changed local modes by 0.5% on average and 2.6% at most, but for one that relaxed otherwise. A 2×2×2 k-mesh changed those of about 120 defects by 0.2% on average and 3% at most. Harder PAW files at 950 eV changed 115 defects' modes by 0.5% on average and 7% at most. Moving every atom changed three defects' by at most 0.2%. A mode near a band's edge can count as local in one cell and not in another, and one can be missed if it's weakly localised, above all in a gap, or if it lies mostly on a displaced neighbour. Under 1,000 cm⁻¹ HSE06's values, which come from its forces, are now and then rough. ", "definitions": "A local mode here lies outside the perfect crystal's phonon bands (over 1% above their top, or in a gap and 2.5% clear of them), and has at least 30% of its kinetic energy on the light atoms and their neighbours. The defect's other atoms may have modes of their own, which are given apart, and only where they were calculated and lie over 2% above the bands. The point group is that of the atoms within about 3 Å of the defect, to 0.05 Å. Modes that it makes degenerate are given as one, at their mean, since the cell's shape and its k-points can split them, and can lower the point group too. Wavenumbers are harmonic unless they're called anharmonic, and are for each element's commonest isotope. Whether a mode shows in infrared absorption or Raman scattering isn't calculated. A light atom's force constants and own wavenumbers are with every other atom held, along its three principal axes, and aren't lines of a spectrum. Its quartiles are those of the wavenumbers among which its kinetic energy along that axis is shared once all atoms move. Inside the host's bands these are rough, since they rest mostly on the perfect crystal's force constants, and are no sharp lines. A small v is a vacancy.", "structure_in_r²SCAN": {"shape": "One H lies between the sites, with 1 Zr at 1.99 Å, 1 Hf at 2.09 Å, 5 O at 2.18 to 2.38 Å and 1 Y at 2.34 Å. One Y lies on a 7-fold site of Hf, with 7 O at 2.23 to 2.43 Å and 1 H at 2.34 Å. Those two atoms are 2.34 Å apart. Of the host's other atoms, these have drawn together: Zr–O from 3.23 to 2.31 Å.", "point_group": "C1", "atoms_Å": {"H#1": "0.000 0.000 0.000", "Zr#2": "0.141 -0.337 1.958", "Hf#3": "-2.010 -0.310 -0.476", "O#4": "-0.807 0.940 -1.788", "O#5": "-0.994 -1.853 0.767", "O#6": "-1.691 0.651 1.371", "O#7": "1.764 -1.350 0.733", "Y#8": "0.424 2.254 -0.478", "O#9": "1.009 1.453 1.595"}, "largest_force_left_eV/Å": 0.007}, "electrons_in_r²SCAN": {"net_spin_μB": 0, "least_gap_within_one_spin_at_the_k_point_eV": 4.04, "energies_of_other_net_spins_above_it_unrelaxed_eV": {"2 μB": 4.26}}, "top_of_the_host's_phonon_bands_in_r²SCAN": "784 cm⁻¹, from the force constants of a perfect cell of 144 sites. Those lack the long-range field of the longest longitudinal optical waves, which may lie higher, or in a gap. Without that field a gap among the optical bands can also close, and a mode in it then isn't listed.", "local_modes": [{"r²SCAN_wavenumber_cm⁻¹": 1488, "degeneracy": 1, "lies": "90% above the host's phonon bands", "shares_of_its_kinetic_energy": {"H#1": 0.98}, "moves_for_a_longest_of_1": {"H#1": "0.08 -0.43 0.90"}, "changes_of_bonds_with_those_moves": {"H#1–Zr#2": -0.97, "H#1–Hf#3": 0.22, "H#1–O#4": 0.98, "H#1–O#5": -0.64, "H#1–O#6": -0.36, "H#1–O#7": -0.6, "H#1–Y#8": 0.58, "H#1–O#9": -0.38}, "isotopes_in_r²SCAN": [{"change": "D in place of H at H#1", "wavenumber_cm⁻¹": 1065, "shift_cm⁻¹": -423.1, "ratio_of_H's_to_D's": 1.397}], "by_method_cm⁻¹": {"r²SCAN": 1488, "HSE06": 1484, "PBEsol": 1434, "RPBE": 1477}, "methods'_range_as_%_of_their_mean": 3.7}, {"r²SCAN_wavenumber_cm⁻¹": 1198, "degeneracy": 1, "lies": "53% above the host's phonon bands", "shares_of_its_kinetic_energy": {"H#1": 0.95}, "moves_for_a_longest_of_1": {"H#1": "0.97 0.24 0.02"}, "changes_of_bonds_with_those_moves": {"H#1–Hf#3": 0.97, "H#1–O#4": 0.28, "H#1–O#5": 0.65, "H#1–O#6": 0.67, "H#1–O#7": -0.62, "H#1–Y#8": -0.4, "H#1–O#9": -0.59}, "isotopes_in_r²SCAN": [{"change": "D in place of H at H#1", "wavenumber_cm⁻¹": 877, "shift_cm⁻¹": -321.2, "ratio_of_H's_to_D's": 1.366}], "by_method_cm⁻¹": {"r²SCAN": 1198, "HSE06": 1206, "PBEsol": 1166, "RPBE": 1190}, "methods'_range_as_%_of_their_mean": 3.4}, {"r²SCAN_wavenumber_cm⁻¹": 1117, "degeneracy": 1, "lies": "42% above the host's phonon bands", "shares_of_its_kinetic_energy": {"H#1": 0.93, "O#5": 0.03, "O#6": 0.02}, "moves_for_a_longest_of_1": {"H#1": "0.23 -0.87 -0.44"}, "changes_of_bonds_with_those_moves": {"H#1–Zr#2": 0.27, "H#1–O#4": 0.1, "H#1–O#5": -0.51, "H#1–O#6": 0.72, "H#1–O#7": -0.56, "H#1–Y#8": 0.71, "H#1–O#9": 0.75}, "isotopes_in_r²SCAN": [{"change": "D in place of H at H#1", "wavenumber_cm⁻¹": 828, "shift_cm⁻¹": -288.6, "ratio_of_H's_to_D's": 1.348}], "by_method_cm⁻¹": {"r²SCAN": 1117, "HSE06": 1119, "PBEsol": 1057, "RPBE": 1072}, "methods'_range_as_%_of_their_mean": 5.7}], "light_atoms_in_r²SCAN": [{"atom": "H#1", "neighbours_Å": {"Zr#2": 1.992, "Hf#3": 2.089, "O#4": 2.175, "O#5": 2.238, "O#6": 2.272, "O#7": 2.34, "Y#8": 2.343, "O#9": 2.382}, "principal_axes": [{"axis": "0.08 -0.42 0.90", "force_constant_eV/Å²": 8.05, "own_wavenumber_cm⁻¹": 1474, "quartiles_cm⁻¹": [1490, 1490, 1490]}, {"axis": "0.98 0.20 0.01", "force_constant_eV/Å²": 5.09, "own_wavenumber_cm⁻¹": 1172, "quartiles_cm⁻¹": [1200, 1200, 1200]}, {"axis": "-0.19 0.88 0.43", "force_constant_eV/Å²": 4.37, "own_wavenumber_cm⁻¹": 1085, "quartiles_cm⁻¹": [1120, 1120, 1120]}], "harmonic_zero_point_energy_saved_by_D_meV": 67}], "bonds_by_method_Å": {"H#1–Zr#2": {"r²SCAN": 1.992, "HSE06": 1.995, "PBEsol": 2.004, "RPBE": 1.992}}, "host_crystal": {"primitive_cell_Å": ["0.0000 5.0511 0.0000", "-0.0077 0.0000 5.0781", "5.2654 0.0000 -0.0080"], "supercell_matrices": {"96 sites": [[0, 0, 2], [1, 2, 0], [-2, 0, 1]]}}, "run_times": ["r²SCAN relaxation, force constants and local modes, in VASP, in the small cell (97 atoms): 3,047 s on 16 vCPUs (AMD EPYC).", "HSE06 relaxation and displacements, in VASP, in the small cell (97 atoms): 8,130 s on 32 vCPUs (AMD EPYC).", "PBEsol relaxation and displacements, in VASP, in the small cell (97 atoms): 1,382 s on 16 vCPUs (Intel Xeon).", "RPBE relaxation and displacements, in VASP, in the small cell (97 atoms): 1,122 s on 16 vCPUs (AMD EPYC).", "r²SCAN single point at another spin, in VASP, in the small cell (97 atoms): 626 s on 16 vCPUs (AMD EPYC)."]}